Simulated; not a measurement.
{"property": "how strain changes a point defect's energies", "host": "crystalline InGaZnO4 with Ga and Zn ordered", "formula": "InGaZnO4", "defect": "Hf on a site of Ga", "symbol": "Hf_Ga", "method": "Plane-wave PAW DFT, in a supercell of 168 sites with one k-point away from Γ, Gaussian smearing of 0.01 eV and no symmetry, at 0 K and without vibrations, dispersion or spin–orbit coupling. Each charge starts from its own lowest site, structure and spin, which a search of many sites, rebonded shapes and random moves had found in r²SCAN and HSE06, without strain. HSE06 relaxed the atoms to 0.005 eV/Å without strain, and to 0.01 at each strain of the series. DD-r²SCAN and r²SCAN each moved the atoms again, without strain. Each method has its own lattice and elastic constants, and its cutoff's middle is 510 eV in HSE06, 570 eV in DD-r²SCAN and 570 eV in r²SCAN. DD-r²SCAN is a dielectric-dependent global hybrid on r²SCAN, whose 24.7% of exact exchange is the inverse of r²SCAN's optical permittivity. Each relaxed cell was searched for lower electronic states. A strained one starts from the unstrained structure and magnetic order, so another form may come lower under strain. Dipoles come from the stress less the perfect supercell's, averaged over the defect's own symmetry. Charged formation energies have Kumagai and Oba's correction, with r²SCAN's static permittivity and its slope in the strain. Their dipoles take the band edge's own slope, in place of the program's estimated offset.", "known_error": "Against measurements, and as a share of their mean size, HSE06 missed the volumes of 12 dopants in Si, Ge, GaAs and diamond by 20% on average, the pressure shifts of 16 levels in Si, Ge, GaAs and InP by 19%, and the traceless dipoles of 6 defects in Si and diamond by 26%, with every clear sign right. Most of those levels' shifts are largely the band's own. No other host was checked, and so no oxide or nitride.", "definitions": "Strain and stress are positive in tension. The conventional cell's a lies along x and its b in the plane of x and y, and tensors are listed as xx, yy, zz, yz, xz and xy. The elastic dipole is minus the formation energy's slope in the strain, with the atoms' chemical potentials fixed. The relaxation volume is that energy's slope in the pressure, where 1 Å³ is 6.24 meV/GPa. It's the crystal's change of volume at a fixed number of sites. An atom's listed neighbours are only its nearest, and may leave out bonds that are over about a tenth longer. A charged defect's values depend on where its electrons go, and have the Fermi level tied to the valence band's top unless they name the conduction band. Where a strain splits either edge, dipoles and slopes take its mean, while the series takes the highest valence state and the lowest conduction one. Under biaxial strain the crystal is a film on the named plane with a free face, and under uniaxial stress a bar along the named direction with free sides, both by linear elasticity. The values hold only for the printed form and its copies under the host's symmetry. Any form on an unlike site or along an unlike bond wasn't strained, though it can lie close in energy and have slopes of the other sign.", "notes": [], "host_crystal": {"space_group": "P2/m", "a_b_c_Å": {"HSE06": [5.751, 3.292, 8.862], "DD-r²SCAN": [5.718, 3.272, 8.774], "r²SCAN": [5.758, 3.296, 8.828]}, "β_in_HSE06_degrees": 103.1, "volume_per_atom_Å3": {"HSE06": 11.67, "DD-r²SCAN": 11.42, "r²SCAN": 11.65}, "bulk_modulus_GPa": {"HSE06": 171, "DD-r²SCAN": 189, "r²SCAN": 176}, "elastic_constants_in_HSE06_GPa": {"C11": 278, "C12": 146, "C13": 133, "C15": 8, "C22": 283, "C23": 132, "C25": -10, "C33": 206, "C35": 2, "C44": 73, "C46": -11, "C55": 71, "C66": 66}, "band_gap_eV": {"HSE06": 3.03, "DD-r²SCAN": 4.2, "r²SCAN": 1.79}, "gap_under_pressure_meV_per_GPa": {"HSE06": 23.1, "DD-r²SCAN": 23.0, "r²SCAN": 19.7}, "dipole_to_add_per_unit_charge_for_the_conduction_band_in_HSE06_eV": [6.1, 8.3, 1.0, 0.0, 0.0, 0.0]}, "states": [{"charge": 1, "net_spin_μB": 0, "structure_in_HSE06": {"point_group_within_0.1_Å": "m", "in_words": "One Hf has 4 O at 1.94 to 2.02 Å and 1 O at 2.19 Å, and lies on a site of Ga, which in the perfect crystal has 5 neighbours at a mean 1.95 Å.", "nearest_atoms_Å": ["Hf 0.00 0.00 0.00", "O -1.93 0.00 -0.19", "O 0.94 1.74 -0.18", "O 0.94 -1.74 -0.18", "O 0.01 0.00 2.02", "O -0.06 0.00 -2.19"]}, "Bader_charges_and_volumes_in_HSE06": "Hf +2.67 e and 11.0 Å³; the perfect host's Ga +1.99 e and 8.0 Å³; the perfect host's In +1.98 e and 11.6 Å³; the perfect host's O -1.33 e and 13.1 Å³; the perfect host's Zn +1.35 e and 9.8 Å³", "elastic_dipole_eV": {"HSE06": [8.1, 8.0, 15.9, 0.0, 0.2, 0.0], "DD-r²SCAN": [9.0, 8.9, 17.1, 0.0, 0.2, 0.0], "r²SCAN": [8.3, 8.3, 16.4, 0.0, 0.0, 0.0]}, "relaxation_volume_Å3": {"HSE06": 11.4, "DD-r²SCAN": 11.0, "r²SCAN": 11.1}, "relaxation_volume_with_the_Fermi_level_at_the_conduction_band_Å3": {"HSE06": 15.1, "DD-r²SCAN": 14.7, "r²SCAN": 14.2}, "slopes_of_the_formation_energy": {"meV_per_%_of_biaxial_strain": {"(0 0 1)": {"HSE06": 44, "DD-r²SCAN": 31, "r²SCAN": 36}}, "meV_per_%_of_strain_under_uniaxial_stress": {"[1 0 0]": {"HSE06": 15, "DD-r²SCAN": 11, "r²SCAN": 13}}}}], "agreement_of_the_methods": "Each of the defect's volumes and slopes has 3 methods. Of the 4 that aren't close to zero, they agree on every sign, and their range is a median 17% of the largest size.", "series_in_HSE06": {"hydrostatic_pressure": {"volume_change_%": [-1.5, 0.0, 1.5], "pressure_GPa": [2.68, 0.0, -2.45], "band_gap_eV": [3.092, 3.032, 2.974], "charge_+1": {"change_in_formation_energy_meV": [185, 0, -179], "the_same_at_the_conduction_band_meV": [244, 0, -237], "mean_distance_from_Hf_to_its_4_nearest_O_Å": [1.978, 1.984, 1.99]}}, "biaxial_strain_on_(0 0 1)": {"strain_%": [-2.0, -1.0, 0.0, 1.0, 2.0], "stress_GPa": [-5.47, -2.64, 0.0, 2.47, 4.77], "volume_change_per_unit_strain": 0.71, "band_gap_eV": [3.303, 3.166, 3.032, 2.904, 2.783], "rise_of_the_valence_top_beyond_its_mean_slope_meV": [0, 0, 0, -1, -5], "charge_+1": {"change_in_formation_energy_meV": [-65, -39, 0, 47, 98], "the_same_at_the_conduction_band_meV": [206, 95, 0, -81, -151], "mean_distance_from_Hf_to_its_4_nearest_O_Å": [1.977, 1.98, 1.984, 1.987, 1.991]}}, "uniaxial_stress_along_[1 0 0]": {"strain_%": [-1.0, 0.0, 1.0], "stress_GPa": [-1.73, 0.0, 1.7], "volume_change_per_unit_strain": 0.24, "band_gap_eV": [3.063, 3.032, 3.002], "charge_+1": {"change_in_formation_energy_meV": [-16, 0, 15], "the_same_at_the_conduction_band_meV": [15, 0, -16], "mean_distance_from_Hf_to_its_4_nearest_O_Å": [1.983, 1.984, 1.985]}}}, "run_times": ["HSE06 relaxation and search for lower states of the perfect supercell, in the DFT code (168 atoms): 39 s on one H100.", "HSE06 relaxation and search for lower states, in the DFT code (168 atoms): 41 s on one H200.", "HSE06 relaxations and searches for lower states under strain of the perfect supercell, in the DFT code, 3 runs (168 atoms): 62 to 110 s each on one H200.", "HSE06 relaxations and searches for lower states under strain, in the DFT code (168 atoms): 201 s on one H200.", "DD-r²SCAN relaxation and search for lower states of the perfect supercell, in the DFT code (168 atoms): 48 s on one H200.", "DD-r²SCAN relaxation and search for lower states, in the DFT code (168 atoms): 47 s on one H100.", "r²SCAN relaxation and search for lower states of the perfect supercell, in the DFT code (168 atoms): 88 s on 16 vCPUs (AMD EPYC).", "r²SCAN relaxation and search for lower states, in the DFT code (168 atoms): 153 s on 16 vCPUs (AMD EPYC)."]}